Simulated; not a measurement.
{"property": "ideal tensile strength", "host": "Mo", "host_structure": "bcc", "load": "tension along [1 0 0]", "guest": "Sn on 1 of 16 Mo sites", "cell": "Mo15Sn", "series": ["The ideal strength of bcc Mo in tension along [1 0 0], with a guest on 1 of 16 Mo sites", "The ideal strength of bcc Mo in tension along [1 0 0], by its share of Sn on Mo sites"], "definition": "The crystal is stretched along [1 0 0], which is z, with its atoms and the other five stresses relaxed. The x axis is along [0 1 0]. The guests form an ordered, neutral superlattice, whether or not so much would dissolve. Its planes of guests can set the peak, so a random solution's strength may be quite different. The ideal strength is the first peak of the true stress against the engineering strain, along a path that keeps the cell's periodicity and the symmetry that the load leaves. It is an upper bound for a crystal with no defects, and real ones usually fail far below it.", "method": "r²SCAN, PBEsol and RPBE each relaxed the crystal and followed its own path, in VASP 6.6.1 (a patched build), in a cell of 16 atoms with 432 k-points and Methfessel–Paxton smearing of 0.2 eV. All values are from plane waves to 600 eV and the PAW datasets Mo_sv_GW and Sn_d_GW. Stresses were corrected for the basis's Pulay stress. An optimiser of ours relaxed whatever the load's symmetry leaves free, until what was left should change the stress by about 1% or 0.02 GPa, though a point, even the peak, can be some 6% high where the crystal is about to give way. The highest point was then nudged, within that symmetry, and relaxed again more tightly. A fall of under 2% or 0.12 GPa isn't counted as a peak. The peak is the highest calculated point, so its strain can be off by half a step, and its stress can be about 2% low. The runs had no spin, and at the highest stress a start from parallel moments found no lower state. With no load, the cell was also relaxed from a shake, which found nothing over 0.015 eV lower. The pure host's path, on its own usual k-mesh, was tested near its highest stress, and further back if it was unstable there. The test took the phonons by finite displacements (Phonopy), at the 32 wavevectors of a supercell of 32 atoms with 216 k-points, and long waves in every direction from the elastic constants under that stress. It misses instabilities at other wavevectors, and any that has healed by that strain. Wavevectors are in the conventional cell's reciprocal vectors. There is no spin–orbit coupling, zero-point motion or temperature.", "known_errors": "Values of this sort haven't been checked against measurements. In a sample of cases, a finer k-mesh with less smearing moved most peaks by under 1%, but several metals' by up to 7%. Where a curve pauses, the mesh can also decide whether that pause counts as the first peak, and so change the value severalfold. Single points in a second code, our DFT code, on the same structures gave most peak stresses within 2%, and all over 1 GPa within 6%. A metal's first slope is less certain than its peak. In tests of a metal with a guest, the finer mesh moved changes from the pure host of under 20% by up to 2 percentage points, so a smaller change means little.", "peak_stress_GPa": {"r2SCAN": 24.1, "PBEsol": 22.8, "RPBE": 20.6}, "agreement": "The methods span 3.5 GPa, or 16% of their mean size.", "strain_at_the_peak_percent": {"r2SCAN": 12.5, "PBEsol": 12.5, "RPBE": 12.5}, "how_the_path_ends": {"r2SCAN, PBEsol and RPBE": "The stress passes through a smooth peak."}, "earlier_instability": "Whether a distortion that the path forbids sets in earlier wasn't tested. In r²SCAN, in the pure host, no tested phonon or long wave is clearly unstable at a strain of 12.5%, where the stress is 100% of its highest.", "pure_host_peak_stress_on_the_same_k_points_GPa": {"r2SCAN": 31.6, "PBEsol": 30.1, "RPBE": 27.4}, "change_from_the_pure_host_percent": {"r2SCAN": -23.7, "PBEsol": -24.4, "RPBE": -24.9}, "agreement_on_the_change": "The methods agree on the sign. They span 1.2 percentage points, or 5% of their mean size.", "unstrained_crystal": {"space_group": "Pm-3m (221)", "conventional_cell_to_which_the_indices_refer_as_a_mean_over_the_supercell": {"r2SCAN": {"a_ang": 3.169}, "PBEsol": {"a_ang": 3.148}, "RPBE": {"a_ang": 3.194}}, "volume_that_the_guest_adds_good_to_about_1_r2SCAN_ang3": 4.1, "structure_r2SCAN": {"cell_ang": [[0.0, 6.337, 0.0], [6.337, 0.0, 0.0], [0.0, 0.0, -6.337]], "atoms_ang": ["Mo 1.617 4.720 -4.720", "Mo 4.720 1.617 -4.720", "Mo 0.000 0.000 -3.169", "Mo 1.617 1.617 -1.617", "Mo 3.169 0.000 0.000", "Mo 0.000 3.169 0.000", "Mo 1.617 1.617 -4.720", "Mo 3.169 3.169 -3.169", "Mo 4.720 1.617 -1.617", "Mo 1.617 4.720 -1.617", "Mo 3.169 3.169 0.000", "Mo 4.720 4.720 -4.720", "Mo 0.000 3.169 -3.169", "Mo 3.169 0.000 -3.169", "Mo 4.720 4.720 -1.617", "Sn 0.000 0.000 0.000"]}}, "path_r2SCAN": {"columns": ["strain_percent", "stress_GPa", "energy_meV_per_atom", "volume_change_percent", "strain_along_x_percent", "strain_along_y_percent", "the_Mo–Mo_bond_that_stretches_most_ang"], "rows": ["0.0 | 0.0 | 0.0 | 0.0 | 0.0 | 0.0 | 3.235", "1.0 | 3.24 | 1.6 | 0.4 | -0.3 | -0.3 | 3.271", "2.5 | 7.74 | 9.7 | 1.1 | -0.7 | -0.7 | 3.326", "5.0 | 14.3 | 36.8 | 2.1 | -1.4 | -1.4 | 3.42", "7.5 | 19.4 | 77.3 | 3.1 | -2.1 | -2.1 | 3.516", "10.0 | 22.8 | 127.3 | 3.8 | -2.8 | -2.8 | 3.615", "12.5 | 24.1 | 182.2 | 4.4 | -3.7 | -3.7 | 3.721", "15.0 | 23.8 | 237.0 | 4.7 | -4.6 | -4.6 | 3.829", "17.5 | 22.6 | 289.1 | 4.8 | -5.5 | -5.5 | 3.929"]}, "path_PBEsol_strain_percent_and_stress_GPa": "0.0 0.01; 1.0 3.14; 2.5 7.5; 5.0 13.8; 7.5 18.7; 10.0 21.9; 12.5 22.8; 15.0 22.3", "path_RPBE_strain_percent_and_stress_GPa": "0.0 -0.01; 1.0 2.85; 2.5 6.82; 5.0 12.5; 7.5 17.0; 10.0 19.7; 12.5 20.6; 15.0 20.2; 17.5 18.5", "at_the_highest_stress_r2SCAN": {"space_group": "P4/mmm (123)", "stresses_xx_yy_zz_yz_xz_xy_GPa_tension_positive": [0.0, 0.0, 24.1, 0.0, 0.0, 0.0], "bonds_in_the_cell_with_their_lengths_unstrained_and_here_ang": ["4 Mo–Mo: 3.23 to 3.72", "2 Mo–Sn: 3.17 to 3.56", "6 Mo–Mo: 3.17 to 3.56", "4 Mo–Mo: 3.10 to 3.41", "8 Mo–Mo: 2.73 to 2.83", "16 Mo–Mo: 2.76 to 2.85", "8 Mo–Sn: 2.80 to 2.87", "4 more sets", "12 Mo–Mo: 3.17 to 3.05", "4 Mo–Sn: 3.17 to 3.05", "8 Mo–Mo: 3.23 to 3.09"], "structure": {"cell_ang": [[0.0, 6.104, 0.0], [6.104, 0.0, 0.0], [0.0, 0.0, -7.13]], "atoms_ang": ["Mo 1.543 4.561 -5.269", "Mo 4.561 1.543 -5.269", "Mo 0.000 0.000 -3.565", "Mo 1.543 1.543 -1.860", "Mo 3.052 0.000 0.000", "Mo 0.000 3.052 0.000", "Mo 1.543 1.543 -5.269", "Mo 3.052 3.052 -3.565", "Mo 4.561 1.543 -1.860", "Mo 1.543 4.561 -1.860", "Mo 3.052 3.052 0.000", "Mo 4.561 4.561 -5.269", "Mo 0.000 3.052 -3.565", "Mo 3.052 0.000 -3.565", "Mo 4.561 4.561 -1.860", "Sn 0.000 0.000 0.000"]}}, "run_times": ["r²SCAN relaxation of the crystal, in VASP, 2 runs (1 atoms): 29 to 178 s each on 16 vCPUs (AMD EPYC).", "r²SCAN relaxations of the crystal with its guest, in VASP (16 atoms): 1,903 s on 32 vCPUs (AMD EPYC).", "r²SCAN relaxations along the path, in VASP, 4 runs (16 atoms): 1,329 to 2,232 s each on 32 vCPUs (AMD EPYC).", "r²SCAN relaxations along the path, in VASP, 2 runs (1 atoms): 404 to 839 s each on 16 vCPUs (AMD EPYC).", "r²SCAN phonons and stiffness of the unstrained crystal, in VASP (32 atoms): 2,504 s on 32 vCPUs (Intel Xeon).", "r²SCAN phonons and stiffness of the strained crystal, in VASP (32 atoms): 2,670 s on 32 vCPUs (Intel Xeon).", "r²SCAN single point at the peak, and a trial of moments, in VASP (16 atoms): 1,202 s on 32 vCPUs (AMD EPYC).", "PBEsol relaxation of the crystal, in VASP (16 atoms): 461 s on 32 vCPUs (AMD EPYC).", "PBEsol relaxations along the path, in VASP, 2 runs (16 atoms): 1,348 to 1,500 s each on 32 vCPUs (AMD EPYC, Intel Xeon).", "PBEsol relaxation of the crystal, in VASP (1 atoms): 20 s on 16 vCPUs (AMD EPYC).", "PBEsol relaxations along the path, in VASP (1 atoms): 135 s on 16 vCPUs (AMD EPYC).", "RPBE relaxation of the crystal, in VASP (16 atoms): 276 s on 32 vCPUs (AMD EPYC).", "RPBE relaxations along the path, in VASP, 3 runs (16 atoms): 1,260 to 1,381 s each on 32 vCPUs (AMD EPYC, Intel Xeon).", "RPBE relaxation of the crystal, in VASP (1 atoms): 20 s on 16 vCPUs (AMD EPYC).", "RPBE relaxations along the path, in VASP (1 atoms): 184 s on 16 vCPUs (AMD EPYC)."]}